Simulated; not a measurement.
{"series": "Adsorption of the compounds MCp2 on α-cristobalite SiO₂(101) with 4.9 Si–CH₃ per nm²", "what_changes": "the central atom M", "about": "These values are gathered from the members' own records, and the series may have further members that aren't given here. A pair of members is compared in the methods that have both. The methods disagree on it if two put it in opposite orders, each by more than any stated margin, and it's otherwise too close to tell if one is within that margin. Signs are counted likewise. A percentage is null where the mean size is within the margin. Agreement between methods doesn't show that they're right.", "quantities": [{"quantity": "adsorption energy, in eV", "methods_and_checks": ["Plane-wave PAW DFT, with one adsorbate in a periodic slab's cell. A learned potential proposed the poses, r²SCAN+rVV10 relaxed the best, and the other functionals took its lowest structure, which they relaxed again on metals and left as it was elsewhere, so another form may be lower in them. Each value is for the lowest structure found in which the adsorbate stays whole, counted from the clean slab and the free adsorbate, and is negative for binding. A member that reacted in every start, or in effect in its lowest structure, is missing. Reactions weren't searched for and no barrier was calculated, so a member with no remark on a lower product may be only metastable too. Members can also differ in their cell, as each one's coverage shows, and unlike surfaces in their slab's thickness and in how fully they're ended."], "members": [{"member": "MgCp2", "note": "0.6 per nm²; no bond to the surface; its class is unchecked against measurements", "r²SCAN+rVV10": -0.51, "rev-vdW-DF2": -0.43, "RPBE-D3": -0.49, "HSE06-D3": -0.53, "ωB97M-V": -0.6}, {"member": "CoCp2", "note": "0.6 per nm²; no bond to the surface; its class is unchecked against measurements", "r²SCAN+rVV10": -0.53, "rev-vdW-DF2": -0.45, "RPBE-D3": -0.51, "HSE06-D3": -0.54, "ωB97M-V": -0.62}, {"member": "RuCp2", "note": "0.6 per nm²; no bond to the surface; its class is unchecked against measurements", "r²SCAN+rVV10": -0.56, "rev-vdW-DF2": -0.47, "RPBE-D3": -0.55, "HSE06-D3": -0.59, "ωB97M-V": -0.65}], "agreement": {"margin": 0.05, "all methods": {"on_each_member's_sign": {"agree": 3, "disagree": 0}, "on_each_pair's_order": {"agree": 0, "disagree": 0, "too_close_to_tell": 3}}, "rev-vdW-DF2 against r²SCAN+rVV10": {"on_each_member's_sign": {"agree": 3, "disagree": 0}, "on_each_pair's_order": {"agree": 0, "disagree": 0, "too_close_to_tell": 3}, "mean_difference": 0.0833, "mean_absolute_difference_as_percent_of_the_mean_size": 15.6, "mean_absolute_difference_in_changes_between_members_as_percent_of_their_mean_size": null}, "RPBE-D3 against r²SCAN+rVV10": {"on_each_member's_sign": {"agree": 3, "disagree": 0}, "on_each_pair's_order": {"agree": 0, "disagree": 0, "too_close_to_tell": 3}, "mean_difference": 0.0167, "mean_absolute_difference_as_percent_of_the_mean_size": 3.1, "mean_absolute_difference_in_changes_between_members_as_percent_of_their_mean_size": null}, "HSE06-D3 against r²SCAN+rVV10": {"on_each_member's_sign": {"agree": 3, "disagree": 0}, "on_each_pair's_order": {"agree": 0, "disagree": 0, "too_close_to_tell": 3}, "mean_difference": -0.02, "mean_absolute_difference_as_percent_of_the_mean_size": 3.7, "mean_absolute_difference_in_changes_between_members_as_percent_of_their_mean_size": null}, "ωB97M-V against r²SCAN+rVV10": {"on_each_member's_sign": {"agree": 3, "disagree": 0}, "on_each_pair's_order": {"agree": 0, "disagree": 0, "too_close_to_tell": 3}, "mean_difference": -0.09, "mean_absolute_difference_as_percent_of_the_mean_size": 16.9, "mean_absolute_difference_in_changes_between_members_as_percent_of_their_mean_size": null}}}]}